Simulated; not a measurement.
{"property": "segregation of a dopant, solute or vacancy to a planar fault", "host": "GaN", "host_structure": "wurtzite", "fault": "prismatic stacking fault on (1 1 -2 0), with a shift of 1/2[1 -1 0 1]", "guest": "S on a site of N, at a charge of +1", "series": ["Guests on sites of N at the prismatic stacking fault on (1 1 -2 0), with a shift of 1/2[1 -1 0 1] in wurtzite GaN"], "definition": "A segregation energy is that of the cell with the guest at a site, less that with it at the reference, 12.0 Å from the fault's middle. A negative one means that the fault binds the guest. The cell has a uniform background of opposite charge, and no free carriers. The record is for this charge alone, which needn't be the stable one.", "method": "r²SCAN, with plane waves and PAW, in a fixed periodic cell of 240 sites, in which the faults lie 24 Å apart and the guest 10.4 Å from its images. The learned potential PET-MAD, which knows no charge, relaxed 24 starts, with the guest or its neighbours pushed off each site. r²SCAN relaxed every atom, from each ideal site, shaken and without symmetry. The plane waves faded out smoothly about a cutoff of 510 eV, with Gaussian smearing of 0.01 eV, and energies are taken to zero width. The k-mesh was 2×2×1, shifted off Γ. The DFT code's search for lower electronic states ran on each final structure, and included magnetic ones. HSE06 and PBEsol repeated the main sites as single points on r²SCAN's structures, at 480 and 480 eV. The structures were scaled by 1.000 for PBEsol, which brings the pure host to that functional's own volume. There is no spin–orbit coupling, and no vibration or temperature. Neighbours are listed out to 2.37 Å, or to 1.22 times the nearest one's distance if that is more.", "known_errors": "No segregation energy has been checked against a measurement. Wider or longer cells moved ten guests' energies by 0.003 eV (3%) on average, and at most by 0.019. A search with about three times the starts, and harder shakes, changed one of 32 cases drawn at random by over 0.01 eV: an interstitial H, by 0.08. None of those guests had a lone pair.", "segregation_energy_on_the_site_nearest_the_fault's_middle_eV": {"r2SCAN": -0.327, "HSE06": -0.316, "PBEsol": -0.322}, "agreement": "The methods agree on the sign. They span 0.011, or 3% of their mean size.", "sites": [{"height_ang": -0.92, "segregation_energy_eV": {"r2SCAN": -0.327, "HSE06": -0.316, "PBEsol": -0.322}, "r2SCAN": {"without_the_guest": {"neighbours_ang": "1 Ga at 1.902, 1 Ga at 1.942, 1 Ga at 1.960, 1 Ga at 2.017", "bader_charge_e": -1.67}, "neighbours_ang": "1 Ga at 2.221, 1 Ga at 2.260, 1 Ga at 2.272, 1 Ga at 2.442", "move_off_the_site_ang": 0.27, "bader_charge_e": -1.08, "gap_on_a_mesh_that_misses_the_band_edges_eV": 3.1}}, {"height_ang": -2.49, "segregation_energy_eV": {"r2SCAN": 0.257, "HSE06": 0.266, "PBEsol": 0.244}, "r2SCAN": {"without_the_guest": {"neighbours_ang": "1 Ga at 1.914, 1 Ga at 1.936, 2 Ga at 1.947", "bader_charge_e": -1.66}, "neighbours_ang": "1 Ga at 2.202, 1 Ga at 2.244, 1 Ga at 2.255, 1 Ga at 2.262", "move_off_the_site_ang": 0.03, "bader_charge_e": -1.04, "gap_on_a_mesh_that_misses_the_band_edges_eV": 3.13}}, {"height_ang": -4.07, "segregation_energy_eV": {"r2SCAN": -0.04}, "r2SCAN": {"without_the_guest": {"neighbours_ang": "2 Ga at 1.944, 2 Ga at 1.953", "bader_charge_e": -1.67}, "neighbours_ang": "2 Ga at 2.251, 1 Ga at 2.265, 1 Ga at 2.274", "move_off_the_site_ang": 0.02, "bader_charge_e": -1.06, "gap_on_a_mesh_that_misses_the_band_edges_eV": 3.11}}, {"height_ang": -5.66, "segregation_energy_eV": {"r2SCAN": -0.007}, "r2SCAN": {"without_the_guest": {"neighbours_ang": "3 Ga at 1.946, 1 Ga at 1.954", "bader_charge_e": -1.67}, "neighbours_ang": "3 Ga at 2.255, 1 Ga at 2.268", "move_off_the_site_ang": 0.01, "bader_charge_e": -1.06, "gap_on_a_mesh_that_misses_the_band_edges_eV": 3.11}}, {"height_ang": -10.44, "segregation_energy_eV": {"r2SCAN": 0.001}, "r2SCAN": {"without_the_guest": {"neighbours_ang": "3 Ga at 1.946, 1 Ga at 1.953", "bader_charge_e": -1.67}, "neighbours_ang": "3 Ga at 2.254, 1 Ga at 2.268", "move_off_the_site_ang": 0.01, "bader_charge_e": -1.06, "gap_on_a_mesh_that_misses_the_band_edges_eV": 3.07}}, {"height_ang": 12.03, "role": "the reference", "stands_at_eV": 0.0, "r2SCAN": {"without_the_guest": {"neighbours_ang": "3 Ga at 1.946, 1 Ga at 1.953", "bader_charge_e": -1.67}, "neighbours_ang": "3 Ga at 2.254, 1 Ga at 2.268", "move_off_the_site_ang": 0.01, "bader_charge_e": -1.06, "gap_on_a_mesh_that_misses_the_band_edges_eV": 3.07}}], "clean_fault_r2SCAN": {"energy_mJ_per_m2": 1021, "expansion_along_the_normal_ang": 0.185, "volume_for_each_site_ang3": 11.47}, "perfect_crystal_r2SCAN": {"space_group": "P6_3mc (186)", "unstrained_cell_to_which_the_indices_refer": {"a_ang": 3.184, "b_ang": 3.184, "c_ang": 5.184, "alpha": 90.0, "beta": 90.0, "gamma": 120.0}, "bulk_modulus_at_fixed_shape_and_sites_GPa": 197, "unstrained_gap_eV": 2.37}, "structures_r2SCAN": {"about": "The atoms are those nearest the guest, in Å from it, with z along the fault's normal.", "cell_ang": [[10.369, 0.0, 0.0], [0.0, 11.029, 0.0], [-2.592, 0.0, 24.063]], "at_a_height_of_-0.92_ang": ["S 0.000 0.000 0.000", "Ga -0.792 0.787 -1.920", "Ga -0.794 -0.437 2.070", "Ga 2.252 -0.288 -0.069", "Ga -0.731 -2.330 -0.010", "N -0.034 -2.246 1.803", "N -0.034 2.526 -1.716", "N 2.620 0.623 -1.679", "N 2.630 -0.289 1.818", "N -2.679 0.613 -1.674", "N -2.678 -0.307 1.825", "Ga -3.249 -0.307 -0.071", "N -0.037 -0.293 -3.288", "Ga 1.933 -2.171 1.790", "Ga -0.675 3.347 -0.093", "N 2.601 -2.222 -0.061", "N -2.638 -2.231 -0.056", "N -0.035 -3.055 -1.619", "N -0.024 0.583 3.434", "Ga 1.919 2.439 -1.652"], "at_the_reference": ["S 0.000 0.000 0.000", "Ga -0.756 -2.123 0.000", "Ga -0.757 1.054 1.845", "Ga -0.756 1.054 -1.845", "Ga 2.268 -0.004 0.000", "N 2.630 0.931 1.625", "N 2.630 0.931 -1.625", "Ga -3.230 -0.003 0.000", "N 2.630 -1.880 0.000", "N -0.017 2.800 1.629", "N -0.017 2.800 -1.629", "N -0.017 -2.808 1.620", "N -0.017 -2.808 -1.620", "N -0.015 0.000 3.249", "N -0.015 0.000 -3.249", "N -2.657 0.930 1.624", "N -2.657 0.930 -1.624", "N -2.657 -1.878 0.000"]}, "run_times": ["r²SCAN relaxation of the perfect crystal, in the DFT code (4 atoms): 12 s on 8 vCPUs (AMD EPYC).", "a search of a boundary's structures on the learned potential PET-MAD (60 atoms): 46 s on 16 vCPUs (AMD EPYC).", "r²SCAN relaxation of a fault, with single points of it and of the perfect crystal, in the DFT code (60 atoms): 368 s on 16 vCPUs (AMD EPYC).", "a search of a guest's sites and forms on the learned potential PET-MAD (240 atoms): 110 s on 16 vCPUs (Intel Xeon).", "r²SCAN runs of the wide cell without a guest, in the DFT code, 2 runs (240 atoms): 18 to 142 s each on 16 vCPUs (AMD EPYC).", "r²SCAN relaxation and single point of a guest at one site, in the DFT code, 6 runs (240 atoms): 444 to 855 s each on 16 vCPUs (AMD EPYC, Intel Xeon).", "HSE06 single points on r²SCAN's structures, in the DFT code (240 atoms): 4,307 s on 32 vCPUs (AMD EPYC 9755).", "PBEsol search for the perfect crystal's volume, in the DFT code (4 atoms): 4 s on 8 vCPUs (AMD EPYC).", "PBEsol single points on r²SCAN's structures, in the DFT code, 3 runs (240 atoms): 172 to 445 s each on 16 vCPUs (Intel Xeon)."]}